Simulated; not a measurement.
{"formula": "CuCoZrS4", "space_group": "Imma", "property": "infrared spectrum", "method": {"name": "r²SCAN, from the harmonic vibrations at Γ and the Born charges", "program": "dft", "known_error": "In our tests of r²SCAN on 200 measured infrared and Raman lines of 41 crystals, half of the frequencies were within 1.6% and nine in ten within 7%, soft ones worst, but no intensity was compared with a measurement."}, "notes": ["By symmetry, the optical modes are 5Ag + 2B1g + 4B2g + 4B3g, seen in Raman spectra alone; 8B1u + 6B2u + 6B3u, seen in infrared spectra alone; and 4Au, seen in neither.", "Only a few kinds of bond are examined in naming a mode's motion, so it may also stretch others.", "The lines are at their harmonic, transverse frequencies, and a negative one is imaginary. Stability away from Γ wasn't calculated. Intensities are areas, averaged over directions and for a mole of the formula as it's written. A relative one has the largest as 100, and is null where symmetry forbids the line. Brackets give the direction of the field that is absorbed. Only the main shares of the kinetic energy are given.", "The remaining notes are on the crystal's structure and ground state.", "r²SCAN puts Cu's and Ag's filled d levels too high, so such a compound's gap is typically 0.6 to 1.1 eV too narrow, and can close."], "caution": "Some of these results are doubtful; see the notes after them.", "values": {"infrared_active_lines": 20, "strongest_line_cm-1": null, "as_calculated_for_the_unstable_structure": {"strongest_line_cm-1": 213, "its_intensity_km_per_mol": 745, "total_intensity_km_per_mol": 3111, "highest_polar_longitudinal_frequency_cm-1": 403, "lines": [{"frequency_cm-1": -61, "symmetry": "B3u (∥ a)", "relative_intensity": 24, "raman_active": false, "kinetic_energy": "Zr 65%, Cu 18%"}, {"frequency_cm-1": 39, "symmetry": "Au", "relative_intensity": null, "raman_active": false, "kinetic_energy": "Zr 85%"}, {"frequency_cm-1": 51, "symmetry": "B2u (∥ b)", "relative_intensity": 7, "raman_active": false, "kinetic_energy": "S 41%, Co 34%, Cu 20%"}, {"frequency_cm-1": 62, "symmetry": "B1u (∥ c)", "relative_intensity": 56, "raman_active": false, "kinetic_energy": "Zr 60%, Co 17%, S 16%"}, {"frequency_cm-1": 64, "symmetry": "B3u (∥ a)", "relative_intensity": 8, "raman_active": false, "kinetic_energy": "Zr 69%, S 18%"}, {"frequency_cm-1": 105, "symmetry": "B2g", "relative_intensity": null, "raman_active": true, "kinetic_energy": "Cu 90%"}, {"frequency_cm-1": 112, "symmetry": "Ag", "relative_intensity": null, "raman_active": true, "kinetic_energy": "Cu 90%"}, {"frequency_cm-1": 114, "symmetry": "B2u (∥ b)", "relative_intensity": 11, "raman_active": false, "kinetic_energy": "S 34%, Co 34%, Zr 30%"}, {"frequency_cm-1": 125, "symmetry": "B3g", "relative_intensity": null, "raman_active": true, "kinetic_energy": "Cu 86%"}, {"frequency_cm-1": 127, "symmetry": "B1u (∥ c)", "relative_intensity": 5, "raman_active": false, "kinetic_energy": "Cu 58%, Co 17%, S 16%"}, {"frequency_cm-1": 157, "symmetry": "B3u (∥ a)", "relative_intensity": 44, "raman_active": false, "kinetic_energy": "Cu 57%, Co 19%, S 15%", "motion": "stretches Cu–S"}, {"frequency_cm-1": 161, "symmetry": "Au", "relative_intensity": null, "raman_active": false, "kinetic_energy": "Co 57%, S 43%"}, {"frequency_cm-1": 182, "symmetry": "B2u (∥ b)", "relative_intensity": 6, "raman_active": false, "kinetic_energy": "Cu 56%, Co 20%, Zr 17%"}, {"frequency_cm-1": 193, "symmetry": "B1u (∥ c)", "relative_intensity": 13, "raman_active": false, "kinetic_energy": "Zr 75%"}, {"frequency_cm-1": 213, "symmetry": "B3u (∥ a)", "relative_intensity": 100, "raman_active": false, "kinetic_energy": "S 70%, Zr 18%"}, {"frequency_cm-1": 223, "symmetry": "B1u (∥ c)", "relative_intensity": 0, "raman_active": false, "kinetic_energy": "Co 69%, S 21%"}, {"frequency_cm-1": 224, "symmetry": "B3g", "relative_intensity": null, "raman_active": true, "kinetic_energy": "S 91%", "motion": "stretches Co–S"}, {"frequency_cm-1": 231, "symmetry": "B1g", "relative_intensity": null, "raman_active": true, "kinetic_energy": "S 100%", "motion": "stretches Co–S"}, {"frequency_cm-1": 243, "symmetry": "Ag", "relative_intensity": null, "raman_active": true, "kinetic_energy": "S 94%", "motion": "stretches Co–S"}, {"frequency_cm-1": 249, "symmetry": "B2g", "relative_intensity": null, "raman_active": true, "kinetic_energy": "S 92%", "motion": "stretches Cu–S and Co–S"}, {"frequency_cm-1": 256, "symmetry": "B2u (∥ b)", "relative_intensity": 8, "raman_active": false, "kinetic_energy": "S 59%, Co 35%", "motion": "stretches Co–S"}, {"frequency_cm-1": 260, "symmetry": "Au", "relative_intensity": null, "raman_active": false, "kinetic_energy": "S 58%, Co 42%", "motion": "stretches Co–S"}, {"frequency_cm-1": 261, "symmetry": "B1g", "relative_intensity": null, "raman_active": true, "kinetic_energy": "S 100%"}, {"frequency_cm-1": 269, "symmetry": "B1u (∥ c)", "relative_intensity": 5, "raman_active": false, "kinetic_energy": "S 88%", "motion": "stretches Co–S"}, {"frequency_cm-1": 273, "symmetry": "B1u (∥ c)", "relative_intensity": 13, "raman_active": false, "kinetic_energy": "S 49%, Co 49%", "motion": "stretches Co–S"}, {"frequency_cm-1": 279, "symmetry": "B3u (∥ a)", "relative_intensity": 17, "raman_active": false, "kinetic_energy": "S 65%, Co 30%", "motion": "stretches Co–S"}, {"frequency_cm-1": 286, "symmetry": "B2u (∥ b)", "relative_intensity": 27, "raman_active": false, "kinetic_energy": "Co 52%, S 47%", "motion": "stretches Co–S"}, {"frequency_cm-1": 292, "symmetry": "B3g", "relative_intensity": null, "raman_active": true, "kinetic_energy": "S 100%", "motion": "stretches Co–S"}, {"frequency_cm-1": 301, "symmetry": "B2g", "relative_intensity": null, "raman_active": true, "kinetic_energy": "S 98%"}, {"frequency_cm-1": 305, "symmetry": "Au", "relative_intensity": null, "raman_active": false, "kinetic_energy": "S 84%"}, {"frequency_cm-1": 308, "symmetry": "Ag", "relative_intensity": null, "raman_active": true, "kinetic_energy": "S 99%"}, {"frequency_cm-1": 331, "symmetry": "Ag", "relative_intensity": null, "raman_active": true, "kinetic_energy": "S 98%", "motion": "stretches Cu–S"}, {"frequency_cm-1": 344, "symmetry": "B3u (∥ a)", "relative_intensity": 4, "raman_active": false, "kinetic_energy": "S 79%", "motion": "stretches Cu–S and Co–S"}, {"frequency_cm-1": 345, "symmetry": "B3g", "relative_intensity": null, "raman_active": true, "kinetic_energy": "S 95%", "motion": "stretches Cu–S"}, {"frequency_cm-1": 354, "symmetry": "B2u (∥ b)", "relative_intensity": 44, "raman_active": false, "kinetic_energy": "S 73%, Zr 17%", "motion": "stretches Cu–S"}, {"frequency_cm-1": 357, "symmetry": "B1u (∥ c)", "relative_intensity": 18, "raman_active": false, "kinetic_energy": "S 76%"}, {"frequency_cm-1": 360, "symmetry": "B2g", "relative_intensity": null, "raman_active": true, "kinetic_energy": "S 99%"}, {"frequency_cm-1": 401, "symmetry": "B1u (∥ c)", "relative_intensity": 7, "raman_active": false, "kinetic_energy": "S 86%", "motion": "stretches Cu–S"}, {"frequency_cm-1": 405, "symmetry": "Ag", "relative_intensity": null, "raman_active": true, "kinetic_energy": "S 99%", "motion": "stretches Cu–S"}]}}, "structure": {"cell": {"a": 7.125, "b": 7.084, "c": 9.916}, "sites": [["Cu", "4e", 0, 0.25, 0.6193], ["Co", "4a", 0, 0, 0], ["Zr", "4c", 0.25, 0.25, 0.25], ["S", "8h", 0, -0.0029, 0.2359], ["S", "8i", 0.2181, 0.25, 0.9937]], "relaxed_in": "r²SCAN", "starting_structure": "a guess, made by putting other elements into a structure that a learned potential had relaxed, and scaling its cell"}, "ground_state": {"method": "r²SCAN", "program": "dft", "energy_above_hull_meV_per_atom": 71, "magnetic_order": "none"}, "notes_on_the_results": {"notes": ["No line or strength counts as a value, since the structure is unstable.", "The Born charges, as means over directions and each element's atoms, are 0.47 for Cu, 0.31 for Co, 6.58 for Zr and −1.84 for S. A line's dipole needn't follow from the mean Born charges, since their principal values run from −0.29 to 1.15 for Co, from 4.01 to 10.00 for Zr and from −3.10 to −0.54 for S.", "An imaginary frequency means that in r²SCAN the crystal would distort along that vibration. Moving the atoms along the vibration at 61i cm⁻¹ would lower the space group to Ima2."]}, "run_times": {"this_property": ["r²SCAN DFPT Γ-point phonons, permittivity and Born charges with their ground state (14 atoms, 144 k-points, 10×10×10 k-mesh for the density and further k-points of its own for the field's response): 3.9 min on 16 vCPUs (Intel Xeon)."]}}